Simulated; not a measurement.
{"material": "Pmmn Cu₃Al(001) on Pnma SrCaSn(001)", "family": "metals on semiconductors and insulators", "design": {"substrate": "SrCaSn", "film": "Cu3Al", "fit": 1}, "method": "One abrupt interface between two stoichiometric slabs in vacuum, at 0 K, with the film strained to the substrate. Indices are on the axes of each space group's standard setting. Each crystal was relaxed beforehand in r²SCAN+rVV10 in VASP. The learned potential PET-MAD ranked its faces and endings, and with D3 chose the arrangement, and but for magnetic metals and some other magnets set the film's thinning and inner displacements and each slab's far face, which DFT holds as they are. r²SCAN+rVV10 in our DFT code (PAW, 480 eV, dipole correction) relaxed up to 6 Å on each side of the interface, and the same atoms of each slab alone, for up to three pairs of endings. The values are those of the pair with the highest work of separation less the cost of its two cuts, which is the potential's less what the bare slabs gain in DFT. Band edges are those of the unstrained bulk crystals in HSE06, plus any spin–orbit shift from r²SCAN in VASP, lined up by the atoms' potentials in each slab's middle, and followed to the interface along any field there.", "check_against_measurements": {"summary": "The barriers were compared with published measurements on 249 pairs, whatever face was measured and with a pair's two barriers related by its measured gap, and were 0.45 eV off for electrons and 0.53 for holes (root mean square), with the largest misses on wide gaps. Their differences between two substrates under one metal beat predicting none, though for electrons only narrowly without the gaps of over 5 eV, but those between two metals on one substrate didn't: they were 0.44 eV off against 0.38, though 70% of those measured at 0.2 eV or more had the right sign. The works were compared with those of 62 pairs, mostly from liquid drops on ceramics or glass and then raised by 28% (the median by which the solid metals' calculated surface energies exceed their liquids' measured surface tensions), and were 0.76 J/m² too high on average, most of all on nitrides, SiC and diamond, and their differences were worse than predicting none (1.04 against 0.54 J/m²). The dipole is unchecked. Where two metals' barriers were calculated to differ by 0.65 eV or more, the measured difference was typically a third of that, so a ranking of metals is the calculation's, and may not hold in real contacts. The 25 electron barriers that were calculated at 0.6 eV or less, with 1.5 eV or more for holes, were 0.5 eV too low on average. About a fifth of the library was added after this comparison: most of its magnets, ordered alloys and semimetals, every crystal of over 24 atoms, and those with Pr, Nd or a noble gas. Eleven electron barriers with those metals, seven of them Cr's, were then 0.77 eV off, or 0.43 without Cr on BN, which was 2.2 eV too low. Three more were stopped unfinished.", "properties": {"electron barrier": {"bar": "missed, with an error in a change of substrate of 0.63 eV, against a bar of 0.40 and 1.31 for predicting no change", "least_change_taken_as_resolved": "0.65 eV"}, "hole barrier": {"bar": "missed, with an error in a change of substrate of 0.80 eV, against a bar of 0.40 and 1.71 for predicting no change", "least_change_taken_as_resolved": "0.8 eV"}}, "failed": {"a barrier's change between two metals on one substrate": "an error of 0.44 eV, against a bar of 0.40 and 0.38 for predicting no change", "work of separation": "an error in a change of 1.04 J/m², against a bar of 0.45 and 0.54 for predicting no change"}}, "known_limit": "Against measurements of liquid metals on crystals with a gap, this method's works of separation did worse than predicting no change. They are those of ideal, clean faces, and can be many times the measured ones, above all on diamond, SiC and nitrides.", "warnings": ["Nothing tests how far the two crystals would react in time, or whether this interface could be grown. Other faces, endings or oxygen contents can give very different values."], "caution": "Some of these results are doubtful; see the notes after them.", "substrate": {"formula": "SrCaSn", "space_group": "Pnma", "lattice_lengths_A": [8.417, 5.141, 9.607], "face": "(001)", "cells_in_the_ending": 1, "outer_planes_before_relaxing": "Sr, Sn at 0.7 Å, Ca at 1.1 Å, Ca at 2.4 Å", "on_the_relaxed_bare_face": "each element's outermost atom lies at a depth of 0.0 Å for Sr, 0.7 Å for Sn and 0.9 Å for Ca", "hse06_gap_eV": 0.62, "r2scan_rvv10_gap_without_spin_orbit_coupling_eV": 0.57, "spin_orbit_coupling_included": true, "bare_ionisation_energy_eV": 2.74, "bare_electron_affinity_eV": 2.13}, "film": {"formula": "Cu3Al", "space_group": "Pmmn", "lattice_lengths_A": [4.175, 5.096, 4.498], "face": "(001)", "cells_in_the_ending": 1, "outer_planes_before_relaxing": "Cu₂, CuAl at 0.8 Å, CuAl at 2.3 Å", "on_the_relaxed_bare_face": "each element's outermost atom lies at a depth of 0.0 Å for Cu and 0.5 Å for Al", "note": "The lattice lengths are the unstrained crystal's, and the bare levels the strained film's.", "bare_work_function_eV": 4.87}, "fit": "2 cells of Cu₃Al(001) on 1 of SrCaSn(001), with [010] along [010], in 43.3 Å² and 78 atoms; the film is strained by +0.9% and +0.8% in the plane and −0.5% along its normal", "values": {"electron_barrier_eV": 0.63, "hole_barrier_eV": -0.01, "work_of_separation_J_per_m2": 1.65, "shortest_distance_across_A": 2.68, "interface_dipole_eV": 2.12}, "standard_errors": {"electron_barrier_eV": 0.2, "hole_barrier_eV": 0.2, "interface_dipole_eV": 0.2}, "definitions": {"electron_barrier_eV": "The substrate's conduction edge less the Fermi level.", "hole_barrier_eV": "The Fermi level less the substrate's valence edge.", "work_of_separation_J_per_m2": "The energy to part the interface into two relaxed slabs, with the film still strained.", "shortest_distance_across_A": "The shortest distance between an atom of the substrate and one of the film.", "interface_dipole_eV": "How far joining raises the film's levels against the substrate's, from where a common vacuum level puts them.", "standard_errors": "Rough allowances for tied endings, a field in a slab, charge in r²SCAN's bands or a semimetal's gap on the k-mesh. They aren't statistical, and leave out the method's own error."}, "search": ["the learned potential PET-MAD, with D3's dispersion, relaxed 32 placings of 2 pairs of endings, and has a work of separation of 1.90 J/m² for this one", "SrCaSn ends, before relaxing and in one cell of its face, in Sr, Sn at 0.7 Å, Ca at 1.1 Å, Ca at 2.4 Å", "Cu₃Al ends, before relaxing and in one cell of its face, in Cu₂, CuAl at 0.8 Å, CuAl at 2.3 Å"], "other_endings": ["in the same DFT with Cu₃Al ending in CuAl, Cu₂ at 0.8 Å, Cu₂ at 2.2 Å, which ranks 0.10 J/m² behind: electron barrier 0.59 eV, hole barrier 0.03 eV, dipole +1.89 eV and work of separation 1.58 J/m², with a bare work function of 4.60 eV for Cu₃Al and Cu–Sn nearest across (its joined cell's furthest atom, of Sr, moved 0.57 Å; less sure, for charge in r²SCAN's own bands)"], "bonding": "shortest distance across 2.68 Å (Cu–Sn, the film's atom first); contacts within 1.17 times their covalent radii and 0.7 Å of both atoms' shortest: Cu–Sn 4.6 per nm² at 2.68 Å, Cu–Sr 6.9 per nm² at 2.93–3.10 Å, Cu–Ca 4.6 per nm² at 3.13 Å, Al–Ca 2.3 per nm² at 3.20 Å", "structure": {"cell_A": [[5.141, 0.0, 0.0], [0.0, 8.417, 0.0], [0.0, 0.0, 50.4]], "symbols": "Sr Sn Ca Ca Sn Sr Sr Sn Ca Ca Sn Sr Sr Sn Ca Ca Sn Sr Sr Sn Ca Ca Sn Sr Sr Sn Ca Ca Sn Sr Cu Cu Cu Al Al Cu Cu Cu Cu Cu Cu Al Al Cu Cu Cu Cu Cu Cu Al Al Cu Cu Cu Cu Cu Cu Al Al Cu Cu Cu Cu Cu Cu Al Al Cu Cu Cu Cu Cu Cu Al Al Cu Cu Cu", "substrate_atoms": 30, "positions_from_the_learned_potential_A": [[3.86, 3.98, 7.32], [1.29, 2.07, 8.05], [1.28, 7.35, 8.15], [3.86, 1.18, 9.61], [3.85, 6.39, 9.88], [1.29, 4.06, 10.7], [1.29, 8.27, 11.95], [3.86, 2.22, 12.68], [3.86, 5.46, 13.05], [1.29, 2.95, 14.41], [1.29, 6.2, 14.79], [3.86, 0.18, 15.49], [3.86, 4.39, 16.79], [1.29, 1.99, 17.48], [1.29, 7.16, 17.86], [3.86, 1.25, 19.22], [3.86, 6.43, 19.59], [1.29, 4.03, 20.29], [1.29, 8.24, 21.59], [3.86, 2.22, 22.29], [3.86, 5.46, 22.66], [1.29, 2.95, 24.02], [1.29, 6.2, 24.39], [3.86, 0.17, 25.17], [3.85, 4.32, 26.3], [1.28, 1.93, 27.0], [1.28, 7.29, 27.58], [3.85, 1.09, 29.16], [3.85, 6.27, 29.0], [1.28, 4.16, 29.42], [5.12, 4.62, 43.08], [2.57, 4.62, 43.08], [3.84, 2.52, 42.51], [1.28, 2.52, 42.59], [3.84, 4.62, 40.96], [1.27, 4.62, 40.94], [5.14, 2.52, 40.27], [2.55, 2.52, 40.27], [5.13, 4.62, 38.79], [2.55, 4.62, 38.79], [3.84, 2.52, 38.08], [1.27, 2.52, 38.07], [3.84, 4.62, 36.61], [1.27, 4.62, 36.59], [5.12, 2.52, 35.91], [2.56, 2.52, 35.91], [5.12, 4.64, 34.4], [2.57, 4.64, 34.41], [3.84, 2.52, 33.8], [1.27, 2.51, 33.77], [3.85, 4.63, 32.04], [1.28, 4.61, 32.28], [5.11, 2.49, 31.64], [2.58, 2.49, 31.64], [5.12, 0.41, 43.08], [2.57, 0.41, 43.08], [3.84, 6.72, 42.51], [1.28, 6.72, 42.59], [3.84, 0.41, 40.96], [1.27, 0.41, 40.94], [5.14, 6.73, 40.27], [2.55, 6.73, 40.27], [5.13, 0.41, 38.79], [2.55, 0.41, 38.79], [3.84, 6.73, 38.08], [1.27, 6.73, 38.07], [3.84, 0.41, 36.61], [1.27, 0.42, 36.59], [5.12, 6.73, 35.84], [2.55, 6.73, 35.84], [5.13, 0.4, 34.4], [2.55, 0.4, 34.4], [3.84, 6.7, 33.63], [1.27, 6.75, 33.58], [3.85, 0.38, 32.21], [1.28, 0.42, 32.07], [5.14, 6.74, 31.35], [2.56, 6.74, 31.35]], "relaxed_positions_A": [[3.86, 3.98, 7.32], [1.29, 2.07, 8.05], [1.28, 7.35, 8.15], [3.86, 1.18, 9.61], [3.85, 6.39, 9.88], [1.29, 4.06, 10.7], [1.29, 8.27, 11.95], [3.86, 2.22, 12.68], [3.86, 5.46, 13.05], [1.29, 2.95, 14.41], [1.29, 6.2, 14.79], [3.86, 0.18, 15.49], [3.86, 4.39, 16.79], [1.29, 1.99, 17.48], [1.29, 7.16, 17.86], [3.86, 1.25, 19.22], [3.86, 6.43, 19.59], [1.29, 4.03, 20.29], [1.29, 8.24, 21.59], [3.86, 2.22, 22.29], [3.86, 5.46, 22.66], [1.29, 2.95, 24.02], [1.29, 6.2, 24.39], [3.85, 0.19, 25.12], [3.85, 4.31, 26.28], [1.28, 1.92, 27.0], [1.28, 7.29, 27.53], [3.85, 1.14, 29.11], [3.85, 6.29, 29.04], [1.28, 4.17, 29.39], [5.13, 4.63, 43.12], [2.57, 4.63, 43.13], [3.85, 2.52, 42.55], [1.28, 2.53, 42.63], [3.85, 4.63, 41.0], [1.28, 4.63, 40.99], [5.14, 2.53, 40.32], [2.55, 2.53, 40.32], [5.13, 4.63, 38.83], [2.56, 4.63, 38.83], [3.84, 2.53, 38.12], [1.28, 2.53, 38.11], [3.84, 4.63, 36.65], [1.27, 4.63, 36.64], [5.13, 2.53, 35.94], [2.56, 2.53, 35.94], [5.12, 4.64, 34.43], [2.57, 4.64, 34.43], [3.85, 2.52, 33.81], [1.28, 2.51, 33.77], [3.85, 4.63, 32.06], [1.28, 4.6, 32.29], [5.12, 2.48, 31.64], [2.58, 2.48, 31.64], [5.13, 0.42, 43.12], [2.57, 0.42, 43.13], [3.85, 6.73, 42.55], [1.28, 6.73, 42.63], [3.85, 0.42, 41.0], [1.28, 0.42, 40.99], [5.14, 6.74, 40.32], [2.55, 6.74, 40.32], [5.13, 0.42, 38.83], [2.56, 0.42, 38.83], [3.84, 6.74, 38.12], [1.28, 6.74, 38.11], [3.84, 0.42, 36.65], [1.27, 0.42, 36.64], [5.13, 6.74, 35.87], [2.56, 6.74, 35.87], [5.14, 0.41, 34.42], [2.56, 0.41, 34.42], [3.85, 6.7, 33.66], [1.27, 6.75, 33.57], [3.85, 0.36, 32.22], [1.28, 0.41, 32.1], [5.15, 6.73, 31.34], [2.55, 6.73, 31.34]], "largest_force_eV_per_A": 0.017}, "notes_on_the_results": {"warnings": ["The Fermi level has reached r²SCAN's own valence band, whose carriers hold it back, so the barriers are less sure. The edges are read just behind the relaxed atoms.", "A negative barrier's size isn't reliable, since the edges were corrected after the charge had settled, and the k-mesh misses the band's extremum. It means that there is little or no barrier, and that the other is about the gap."]}, "run_times": ["structure search with the learned potential PET-MAD and D3 (78 atoms): 128 s on 16 vCPUs (AMD EPYC).", "r²SCAN+rVV10 potentials and edges of a bulk crystal in our DFT code (12 atoms): 11 s on 16 vCPUs (AMD EPYC).", "HSE06 band edges of a bulk crystal in our DFT code (12 atoms): 14 s on 16 vCPUs (AMD EPYC).", "r²SCAN+rVV10 relaxation of a slab in our DFT code, 5 runs (30 to 78 atoms): 38 to 330 s each on 16 vCPUs (AMD EPYC, Intel Xeon).", "r²SCAN+rVV10 single point of a slab in our DFT code, 5 runs (30 to 78 atoms): 52 to 548 s each on 16 vCPUs (Intel Xeon)."]}